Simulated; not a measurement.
{"series": "Adsorption of the fluorocarbons on Si(100)-(2×1), with one NH₂ and one H on each dimer, and every NH₂ on the same side of the row", "what_changes": "the carbon frame", "about": "These values are gathered from the members' own records, and the series may have further members that aren't given here. A pair of members is compared in the methods that have both. The methods disagree on it if two put it in opposite orders, each by more than any stated margin, and it's otherwise too close to tell if one is within that margin. Signs are counted likewise. A percentage is null where the mean size is within the margin. Agreement between methods doesn't show that they're right.", "quantities": [{"quantity": "adsorption energy, in eV", "methods_and_checks": ["Plane-wave PAW DFT, with one adsorbate in a periodic slab's cell. A learned potential proposed the poses, r²SCAN+rVV10 relaxed the best, and the other functionals took its lowest structure, which they relaxed again on metals and left as it was elsewhere, so another form may be lower in them. Each value is for the lowest structure found in which the adsorbate stays whole, counted from the clean slab and the free adsorbate, and is negative for binding. A member that reacted in every start, or in effect in its lowest structure, is missing. Reactions weren't searched for and no barrier was calculated, so a member with no remark on a lower product may be only metastable too. Members can also differ in their cell, as each one's coverage shows, and unlike surfaces in their slab's thickness and in how fully they're ended."], "members": [{"member": "CF4", "note": "0.8 per nm²; no bond to the surface; its class is unchecked against measurements", "r²SCAN+rVV10": -0.18, "rev-vdW-DF2": -0.13, "RPBE-D3": -0.1, "HSE06-D3": -0.13, "ωB97M-V": -0.17}, {"member": "C4F6", "note": "0.8 per nm²; no bond to the surface; the search also met a lower product of a reaction, at -1.34 eV in r²SCAN+rVV10; its class is unchecked against measurements", "r²SCAN+rVV10": -0.43, "rev-vdW-DF2": -0.36, "RPBE-D3": -0.33, "HSE06-D3": -0.39, "ωB97M-V": -0.45}, {"member": "C4F8", "note": "0.8 per nm²; no bond to the surface; its class is unchecked against measurements", "r²SCAN+rVV10": -0.35, "rev-vdW-DF2": -0.26, "RPBE-D3": -0.19, "HSE06-D3": -0.24, "ωB97M-V": -0.36}], "agreement": {"margin": 0.05, "all methods": {"on_each_member's_sign": {"agree": 3, "disagree": 0}, "on_each_pair's_order": {"agree": 3, "disagree": 0}}, "rev-vdW-DF2 against r²SCAN+rVV10": {"on_each_member's_sign": {"agree": 3, "disagree": 0}, "on_each_pair's_order": {"agree": 3, "disagree": 0}, "mean_difference": 0.07, "mean_absolute_difference_as_percent_of_the_mean_size": 21.9, "mean_absolute_difference_in_changes_between_members_as_percent_of_their_mean_size": 16.0}, "RPBE-D3 against r²SCAN+rVV10": {"on_each_member's_sign": {"agree": 3, "disagree": 0}, "on_each_pair's_order": {"agree": 3, "disagree": 0}, "mean_difference": 0.113, "mean_absolute_difference_as_percent_of_the_mean_size": 35.4, "mean_absolute_difference_in_changes_between_members_as_percent_of_their_mean_size": 32.0}, "HSE06-D3 against r²SCAN+rVV10": {"on_each_member's_sign": {"agree": 3, "disagree": 0}, "on_each_pair's_order": {"agree": 3, "disagree": 0}, "mean_difference": 0.0667, "mean_absolute_difference_as_percent_of_the_mean_size": 20.8, "mean_absolute_difference_in_changes_between_members_as_percent_of_their_mean_size": 28.0}, "ωB97M-V against r²SCAN+rVV10": {"on_each_member's_sign": {"agree": 3, "disagree": 0}, "on_each_pair's_order": {"agree": 3, "disagree": 0}, "mean_difference": -0.00667, "mean_absolute_difference_as_percent_of_the_mean_size": 4.2, "mean_absolute_difference_in_changes_between_members_as_percent_of_their_mean_size": 12.0}}}]}